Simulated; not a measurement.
{"series": "Covers on the 1.12 nm (110) film of W (bcc)", "what_changes": "the element on its upper face, at 7.0 atoms per nm²", "about": "These values are gathered from the members' own records, and the series may have further members that aren't given here. A pair of members is compared in the methods that have both. The methods disagree on it if two put it in opposite orders, each by more than any stated margin, and it's otherwise too close to tell if one is within that margin. Signs are counted likewise. A percentage is null where the mean size is within the margin. Agreement between methods doesn't show that they're right.", "quantities": [{"quantity": "the change in the ballistic conductance along [1-1-1], in % of the bare film's", "methods_and_checks": ["Plane-wave DFT in VASP, for perfect, free-standing cuts through the crystal, relaxed in r²SCAN, and scaled to each other method's lattice. The cover has one atom in every 2 repeats of the bare film, or 7.0 per nm². It's perfectly ordered, so it changes the bands but scatters nothing. Its atoms lie 3.2 Å apart, in rows that are 4.5 Å apart and run at 55° to [1-1-1] and 0° to [001]. PBEsol+SOC has spin–orbit coupling. Sizes are nominal. The ballistic conductance counts the open channels at 300 K, and isn't a resistivity. It hasn't been checked against measurements."], "members": [{"member": "Cl", "note": "Cl atoms this close in their rows probably repel one another, so they bind more weakly than in a sparser cover, and their overlap may be much of the change in conductance.", "r²SCAN": -24.0, "PBEsol": -28.0, "RPBE": -28.0, "PBEsol+SOC": -28.0}, {"member": "F", "r²SCAN": -18.0, "PBEsol": -19.0, "RPBE": -21.0, "PBEsol+SOC": -22.0}, {"member": "H", "r²SCAN": -10.0, "PBEsol": -10.0, "RPBE": -11.0, "PBEsol+SOC": -14.0}, {"member": "N", "r²SCAN": -28.0, "PBEsol": -30.0, "RPBE": -30.0, "PBEsol+SOC": -29.0}, {"member": "O", "r²SCAN": -29.0, "PBEsol": -29.0, "RPBE": -28.0, "PBEsol+SOC": -27.0}], "agreement": {"margin": 3.0, "all methods": {"on_each_member's_sign": {"agree": 5, "disagree": 0}, "on_each_pair's_order": {"agree": 7, "disagree": 0, "too_close_to_tell": 3}}, "PBEsol against r²SCAN": {"on_each_member's_sign": {"agree": 5, "disagree": 0}, "on_each_pair's_order": {"agree": 7, "disagree": 0, "too_close_to_tell": 3}, "mean_difference": -1.4, "mean_absolute_difference_as_percent_of_the_mean_size": 6.4, "mean_absolute_difference_in_changes_between_members_as_percent_of_their_mean_size": 20.8}, "RPBE against r²SCAN": {"on_each_member's_sign": {"agree": 5, "disagree": 0}, "on_each_pair's_order": {"agree": 7, "disagree": 0, "too_close_to_tell": 3}, "mean_difference": -1.8, "mean_absolute_difference_as_percent_of_the_mean_size": 10.1, "mean_absolute_difference_in_changes_between_members_as_percent_of_their_mean_size": 25.0}, "PBEsol+SOC against r²SCAN": {"on_each_member's_sign": {"agree": 5, "disagree": 0}, "on_each_pair's_order": {"agree": 7, "disagree": 0, "too_close_to_tell": 3}, "mean_difference": -2.2, "mean_absolute_difference_as_percent_of_the_mean_size": 13.8, "mean_absolute_difference_in_changes_between_members_as_percent_of_their_mean_size": 31.2}}}, {"quantity": "the change in the ballistic conductance along [001], in % of the bare film's", "methods_and_checks": ["Plane-wave DFT in VASP, for perfect, free-standing cuts through the crystal, relaxed in r²SCAN, and scaled to each other method's lattice. The cover has one atom in every 2 repeats of the bare film, or 7.0 per nm². It's perfectly ordered, so it changes the bands but scatters nothing. Its atoms lie 3.2 Å apart, in rows that are 4.5 Å apart and run at 55° to [1-1-1] and 0° to [001]. PBEsol+SOC has spin–orbit coupling. Sizes are nominal. The ballistic conductance counts the open channels at 300 K, and isn't a resistivity. It hasn't been checked against measurements."], "members": [{"member": "Cl", "note": "Cl atoms this close in their rows probably repel one another, so they bind more weakly than in a sparser cover, and their overlap may be much of the change in conductance.", "r²SCAN": -34.0, "PBEsol": -35.0, "RPBE": -34.0, "PBEsol+SOC": -33.0}, {"member": "F", "r²SCAN": -22.0, "PBEsol": -22.0, "RPBE": -22.0, "PBEsol+SOC": -21.0}, {"member": "H", "r²SCAN": -18.0, "PBEsol": -16.0, "RPBE": -13.0, "PBEsol+SOC": -14.0}, {"member": "N", "r²SCAN": -30.0, "PBEsol": -32.0, "RPBE": -31.0, "PBEsol+SOC": -30.0}, {"member": "O", "r²SCAN": -38.0, "PBEsol": -35.0, "RPBE": -34.0, "PBEsol+SOC": -33.0}], "agreement": {"margin": 3.0, "all methods": {"on_each_member's_sign": {"agree": 5, "disagree": 0}, "on_each_pair's_order": {"agree": 7, "disagree": 0, "too_close_to_tell": 3}}, "PBEsol against r²SCAN": {"on_each_member's_sign": {"agree": 5, "disagree": 0}, "on_each_pair's_order": {"agree": 7, "disagree": 0, "too_close_to_tell": 3}, "mean_difference": 0.4, "mean_absolute_difference_as_percent_of_the_mean_size": 5.6, "mean_absolute_difference_in_changes_between_members_as_percent_of_their_mean_size": 25.0}, "RPBE against r²SCAN": {"on_each_member's_sign": {"agree": 5, "disagree": 0}, "on_each_pair's_order": {"agree": 7, "disagree": 0, "too_close_to_tell": 3}, "mean_difference": 1.6, "mean_absolute_difference_as_percent_of_the_mean_size": 7.0, "mean_absolute_difference_in_changes_between_members_as_percent_of_their_mean_size": 30.8}, "PBEsol+SOC against r²SCAN": {"on_each_member's_sign": {"agree": 5, "disagree": 0}, "on_each_pair's_order": {"agree": 7, "disagree": 0, "too_close_to_tell": 3}, "mean_difference": 2.2, "mean_absolute_difference_as_percent_of_the_mean_size": 7.7, "mean_absolute_difference_in_changes_between_members_as_percent_of_their_mean_size": 25.0}}}]}